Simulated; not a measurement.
{"formula": "YPt2In2", "space_group": "P4/nmm", "property": "plasma frequency and Fermi velocity", "method": {"name": "r²SCAN", "program": "The DFT code and BoltzTraP2 26.3.1", "known_error": "In our tests on 28 metals, its plasma frequencies missed the measured ones by 13% in the median and were mostly too high, most of all in the magnets Fe and FeSn, at 1.7 and 2.6 times the measured."}, "notes": ["BoltzTraP2 interpolated the bands from 243 irreducible k-points. The sums over the Fermi surface are at 300 K, without spin–orbit coupling. The plasma frequency is Drude's, unscreened. All electrons are taken to have one mean free path λ, which isn't calculated. Correlations that make electrons heavier are left out."], "caution": "The crystal's structure or ground state is in some doubt; see the notes after the results.", "values": {"plasma_frequency_eV": 4.31, "rms_fermi_velocity_1e5_m_per_s": 5.9, "resistivity_times_mean_free_path_1e-16_ohm_m2": 16.3, "lowest_plasma_frequency_eV": 2.52, "highest_plasma_frequency_eV": 4.97, "resistivity_times_mean_free_path_along_best_axis_1e-16_ohm_m2": 12.2, "resistivity_times_mean_free_path_along_worst_axis_1e-16_ohm_m2": 48.4}, "structure": {"origin_choice": 2, "cell": {"a": 4.179, "c": 12.239}, "sites": [["Y", "2c", 0.25, 0.25, 0.2671], ["Pt", "2a", 0.75, 0.25, 0], ["Pt", "2c", 0.25, 0.25, 0.6515], ["In", "2b", 0.75, 0.25, 0.5], ["In", "2c", 0.25, 0.25, 0.865]], "relaxed_in": "r²SCAN", "starting_structure": "a guess, made by putting other elements into a known structure and scaling its cell"}, "ground_state": {"method": "r²SCAN", "program": "dft", "energy_above_hull_meV_per_atom": 153, "magnetic_order": "none"}, "notes_on_the_results": {"notes": ["The plasma frequency is 4.97 eV in the ab plane and 2.52 along c, with a root mean square of 4.31. On their own k-mesh, these sums have 0.44 states per eV and atom at the Fermi level.", "The resistivity times λ is 12.2 × 10⁻¹⁶ Ω m² in the ab plane and 48.4 along c, with a harmonic mean of 16.3.", "The remaining notes are on the crystal's structure and ground state.", "Another structure of this formula, one built by analogy with a form of CePt₂In₂, in space group P2_1/m, lies 129 meV per atom below the crystal."]}, "run_times": {"this_property": ["r²SCAN single point with band energies (10 atoms, 196 k-points, bands at 50 k-points): 24 s on 4 vCPUs (Intel Xeon).", "r²SCAN single point with band energies, 4 runs (10 atoms, 196 k-points): from 11 s (bands at 243 k-points) to 26 s (bands at 320 k-points) on 16 vCPUs (Intel Xeon), summing to 73 s.", "BoltzTraP2, band interpolation and Boltzmann transport, 3 runs (10 atoms, 8 bands): from 4 s (50 irreducible k-points) to 5 s (243 irreducible k-points) on 4 vCPUs (Intel Xeon), summing to 14 s.", "Together these used 22 vCPU-minutes."]}}